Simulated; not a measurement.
{"property": "how strain changes a point defect's energies", "host": "rutile SnO2", "formula": "SnO2", "defect": "Al on a site of Sn paired with Zn on a site of Sn", "symbol": "Al_Sn–Zn_Sn", "method": "Plane-wave PAW DFT, in a supercell of 120 sites with one k-point away from Γ, Gaussian smearing of 0.01 eV and no symmetry, at 0 K and without vibrations, dispersion or spin–orbit coupling. Each charge starts from its own lowest site, structure and spin, which a search of many sites, rebonded shapes and random moves had found in r²SCAN and HSE06, without strain and with an older build. HSE06 relaxed the atoms to 0.005 eV/Å without strain, and to 0.01 at each strain of the series. DD-r²SCAN and r²SCAN each moved the atoms again, without strain. Each method has its own lattice and elastic constants, and its cutoff's middle is 510 eV in HSE06, 570 eV in DD-r²SCAN and 570 eV in r²SCAN. DD-r²SCAN is a dielectric-dependent global hybrid on r²SCAN, whose 24.3% of exact exchange is the inverse of r²SCAN's optical permittivity. G₀W₀ gives only the slope of the host's gap, on r²SCAN's orbitals and lattice and among 4×4×4 k-points, and warned that its gap or screening isn't converged. Each relaxed cell was searched for lower electronic states, with an open shell's net spin held. A strained one starts from the unstrained structure and magnetic order, so another form may come lower under strain. Dipoles come from the stress less the perfect supercell's, averaged over the defect's own symmetry. Charged formation energies have Kumagai and Oba's correction, with r²SCAN's static permittivity and its slope in the strain. Their dipoles take the band edge's own slope, in place of the program's estimated offset.", "known_error": "Against measurements, and as a share of their mean size, HSE06 missed the volumes of 12 dopants in Si, Ge, GaAs and diamond by 20% on average, the pressure shifts of 16 levels in Si, Ge, GaAs and InP by 19%, and the traceless dipoles of 6 defects in Si and diamond by 26%, with every clear sign right. Most of those levels' shifts are largely the band's own. No other host was checked, and so no oxide or nitride.", "definitions": "Strain and stress are positive in tension. The conventional cell's a lies along x and its b in the plane of x and y, and tensors are listed as xx, yy, zz, yz, xz and xy. The elastic dipole is minus the formation energy's slope in the strain, with the atoms' chemical potentials fixed. The relaxation volume is that energy's slope in the pressure, where 1 Å³ is 6.24 meV/GPa. It's the crystal's change of volume at a fixed number of sites. An atom's listed neighbours are only its nearest, and may leave out bonds that are over about a tenth longer. A charged defect's values depend on where its electrons go, and have the Fermi level tied to the valence band's top unless they name the conduction band. Where a strain splits either edge, dipoles and slopes take its mean, while the series takes the highest valence state and the lowest conduction one. Under biaxial strain the crystal is a film on the named plane with a free face, and under uniaxial stress a bar along the named direction with free sides, both by linear elasticity. Slopes are for the printed orientation under each equivalent plane or direction. The series takes at each sign the one that lowers the energy most, as if the defect could turn. Each charge is oriented and turned by itself, so the difference of two charges' printed slopes needn't be a level's. The values hold only for the printed form and its copies under the host's symmetry. Any form on an unlike site or along an unlike bond wasn't strained, though it can lie close in energy and have slopes of the other sign.", "notes": ["At the charge -3: In the search this pair lay above its separated parts at every Fermi level, so it isn't bound, and would last only while they can't move.", "By the search it can also take the charge -1 and 0, at which it wasn't strained.", "All the methods share a supercell and k-point that needn't have the host's symmetry. Where an unpaired electron has nearly equal orbitals to choose from, that can pick one or turn the dipole."], "host_crystal": {"space_group": "P4_2/mnm", "a_b_c_Å": {"HSE06": [4.755, 4.755, 3.188], "DD-r²SCAN": [4.721, 4.721, 3.172], "r²SCAN": [4.76, 4.76, 3.201]}, "volume_per_atom_Å3": {"HSE06": 12.01, "DD-r²SCAN": 11.78, "r²SCAN": 12.08}, "bulk_modulus_GPa": {"HSE06": 206, "DD-r²SCAN": 227, "r²SCAN": 203}, "elastic_constants_in_HSE06_GPa": {"C11": 259, "C12": 173, "C13": 155, "C33": 454, "C44": 101, "C66": 206}, "band_gap_eV": {"HSE06": 2.94, "DD-r²SCAN": 4.32, "r²SCAN": 1.78}, "gap_under_pressure_meV_per_GPa": {"HSE06": 55.0, "DD-r²SCAN": 53.7, "r²SCAN": 53.5, "G₀W₀": 69.0}, "dipole_to_add_per_unit_charge_for_the_conduction_band_in_HSE06_eV": [10.5, 10.5, 15.2, 0.0, 0.0, 0.0]}, "states": [{"charge": -2, "net_spin_μB": 1, "structure_in_HSE06": {"point_group_within_0.04_Å": "1", "in_words": "One Zn has 5 O at 2.04 to 2.09 Å and 1 O at 2.34 Å, and lies on a site of Sn, which in the perfect crystal has 6 neighbours at a mean 2.06 Å. One Al has 6 O at 1.88 to 2.01 Å, and lies on a site of Sn, which in the perfect crystal has 6 neighbours at a mean 2.06 Å. The largest moments, in μB, are 0.86 on O.", "nearest_atoms_Å": ["Zn -1.27 -1.26 -0.83", "Al 1.27 1.26 0.83", "O 2.61 2.58 0.83", "O 2.08 0.29 -0.64", "O 0.30 2.07 -0.64", "O 0.30 2.08 2.31", "O 2.08 0.29 2.31", "O -0.16 -0.15 0.90", "O -2.16 -2.15 -2.43", "O -2.12 -2.11 0.86", "O -0.29 -0.28 -2.38", "O -2.68 0.28 -0.76", "O 0.27 -2.67 -0.75"]}, "Bader_charges_and_volumes_in_HSE06": "Zn +1.43 e and 8.9 Å³; Al +2.59 e and 3.4 Å³; the perfect host's O -1.32 e and 13.1 Å³; the perfect host's Sn +2.64 e and 9.8 Å³", "elastic_dipole_eV": {"HSE06": [-4.6, -4.6, -11.2, 0.4, 0.4, 2.5], "DD-r²SCAN": [-5.1, -5.1, -12.2, 0.4, 0.4, 3.1], "r²SCAN": [-5.8, -5.8, -12.5, 0.4, 0.4, 1.6]}, "relaxation_volume_Å3": {"HSE06": -4.5, "DD-r²SCAN": -4.5, "r²SCAN": -5.5}, "relaxation_volume_with_the_Fermi_level_at_the_conduction_band_Å3": {"HSE06": -22.1, "DD-r²SCAN": -21.7, "r²SCAN": -22.7}, "slopes_of_the_formation_energy": {"meV_per_%_of_biaxial_strain": {"(0 0 1)": {"HSE06": 16, "DD-r²SCAN": 17, "r²SCAN": 28}}, "meV_per_%_of_strain_under_uniaxial_stress": {"[1 0 0], [0 1 0]": {"HSE06": 3, "DD-r²SCAN": 3, "r²SCAN": 6}}}}, {"charge": -3, "net_spin_μB": 0, "structure_in_HSE06": {"point_group_within_0.1_Å": "m", "in_words": "One Zn has 6 O at 2.07 to 2.19 Å, and lies on a site of Sn, which in the perfect crystal has 6 neighbours at a mean 2.06 Å. One Al has 6 O at 1.85 to 2.04 Å, and lies on a site of Sn, which in the perfect crystal has 6 neighbours at a mean 2.06 Å.", "nearest_atoms_Å": ["Zn -1.13 -1.12 -0.78", "Al 1.13 1.12 0.78", "O -0.18 -0.18 0.83", "O 2.09 0.29 -0.72", "O 0.31 2.09 -0.72", "O 0.31 2.10 2.29", "O 2.10 0.29 2.29", "O 2.58 2.56 0.78", "O -0.26 -0.26 -2.46", "O -2.68 0.30 -0.82", "O 0.27 -2.69 -0.82", "O -2.12 -2.10 0.82", "O -2.14 -2.12 -2.45"]}, "Bader_charges_and_volumes_in_HSE06": "Zn +1.43 e and 8.8 Å³; Al +2.59 e and 3.4 Å³", "elastic_dipole_eV": {"HSE06": [-3.4, -3.4, -9.2, 0.5, 0.5, -1.4], "DD-r²SCAN": [-4.0, -4.0, -10.3, 0.6, 0.6, -1.2], "r²SCAN": [-4.2, -4.2, -10.2, 0.5, 0.5, -1.1]}, "relaxation_volume_Å3": {"HSE06": -3.4, "DD-r²SCAN": -3.6, "r²SCAN": -4.2}, "relaxation_volume_with_the_Fermi_level_at_the_conduction_band_Å3": {"HSE06": -29.9, "DD-r²SCAN": -29.5, "r²SCAN": -29.9}, "slopes_of_the_formation_energy": {"meV_per_%_of_biaxial_strain": {"(0 0 1)": {"HSE06": 5, "DD-r²SCAN": 10, "r²SCAN": 13}}, "meV_per_%_of_strain_under_uniaxial_stress": {"[1 0 0], [0 1 0]": {"HSE06": 1, "DD-r²SCAN": 2, "r²SCAN": 3}}}}], "levels": [{"transition": "(-2/-3)", "above_the_valence_band_eV": {"HSE06": 2.15, "DD-r²SCAN": 2.87, "r²SCAN": 1.29}, "growth_of_its_distance_from_the_valence_band_meV_per_GPa": {"HSE06": 7, "DD-r²SCAN": 5, "r²SCAN": 8}, "growth_of_its_distance_from_the_conduction_band_meV_per_GPa": {"HSE06": 48, "DD-r²SCAN": 48, "r²SCAN": 45}}], "agreement_of_the_methods": "Each of the defect's volumes and slopes has 3 methods. Of the 8 that aren't close to zero, they agree on every sign, and their range is a median 18% of the largest size. They agree on the order of the charges' volumes.", "series_in_HSE06": {"hydrostatic_pressure": {"volume_change_%": [-1.5, 0.0, 1.5], "pressure_GPa": [3.22, 0.0, -2.96], "band_gap_eV": [3.117, 2.944, 2.778], "charge_-2": {"change_in_formation_energy_meV": [-93, 0, 76], "mean_distance_from_Zn_to_its_5_nearest_O_Å": [2.06, 2.075, 2.09], "mean_distance_from_Al_to_its_6_nearest_O_Å": [1.934, 1.946, 1.958]}, "charge_-3": {"change_in_formation_energy_meV": [-72, 0, 52], "mean_distance_from_Zn_to_its_6_nearest_O_Å": [2.1, 2.115, 2.13], "mean_distance_from_Al_to_its_6_nearest_O_Å": [1.951, 1.963, 1.976]}, "(-2/-3)_above_the_valence_band_eV": [2.168, 2.147, 2.124]}, "biaxial_strain_on_(0 0 1)": {"strain_%": [-2.0, -1.0, 0.0, 1.0, 2.0], "stress_GPa": [-6.99, -3.38, 0.0, 3.14, 6.02], "volume_change_per_unit_strain": 1.32, "band_gap_eV": [3.184, 3.058, 2.944, 2.844, 2.76], "rise_of_the_valence_top_beyond_its_mean_slope_meV": [-8, -2, 0, -2, -9], "charge_-2": {"change_in_formation_energy_meV": [-62, -21, 0, 2, -14], "mean_distance_from_Zn_to_its_5_nearest_O_Å": [2.051, 2.063, 2.075, 2.087, 2.1], "mean_distance_from_Al_to_its_6_nearest_O_Å": [1.929, 1.938, 1.946, 1.954, 1.963]}, "charge_-3": {"change_in_formation_energy_meV": [-43, -10, 0, -15, -57], "mean_distance_from_Zn_to_its_6_nearest_O_Å": [2.095, 2.105, 2.115, 2.125, 2.133], "mean_distance_from_Al_to_its_6_nearest_O_Å": [1.946, 1.955, 1.963, 1.973, 1.985]}, "(-2/-3)_above_the_valence_band_eV": [2.166, 2.158, 2.147, 2.13, 2.104]}, "uniaxial_stress_along_[1 0 0]_unless_another_is_named": {"strain_%": [-1.0, 0.0, 1.0], "stress_GPa": [-1.34, 0.0, 1.36], "volume_change_per_unit_strain": 0.27, "band_gap_eV": [2.968, 2.944, 2.923], "charge_-2": {"change_in_formation_energy_meV": [1, 0, 6], "mean_distance_from_Zn_to_its_5_nearest_O_Å": [2.073, 2.075, 2.077], "mean_distance_from_Al_to_its_6_nearest_O_Å": [1.944, 1.946, 1.948]}, "charge_-3": {"change_in_formation_energy_meV": [6, 0, 6], "mean_distance_from_Zn_to_its_6_nearest_O_Å": [2.113, 2.115, 2.117], "mean_distance_from_Al_to_its_6_nearest_O_Å": [1.962, 1.963, 1.965]}, "(-2/-3)_above_the_valence_band_eV": [2.153, 2.147, 2.147]}}, "run_times": ["HSE06 relaxation and search for lower states of the perfect supercell, in the DFT code (120 atoms): 27 s on one H200.", "HSE06 relaxation and search for lower states, in the DFT code, 2 runs (120 atoms): 25 to 33 s each on one H100.", "HSE06 relaxations and searches for lower states under strain of the perfect supercell, in the DFT code, 2 runs (120 atoms): 42 to 43 s each on one H200.", "HSE06 relaxations and searches for lower states under strain of the perfect supercell, in the DFT code (120 atoms): 67 s on one H100.", "HSE06 relaxations and searches for lower states under strain, in the DFT code, 2 runs (120 atoms): 175 to 205 s each on one H100.", "DD-r²SCAN relaxation and search for lower states of the perfect supercell, in the DFT code (120 atoms): 31 s on one H200.", "DD-r²SCAN relaxation and search for lower states, in the DFT code, 2 runs (120 atoms): 34 to 39 s each on one H100.", "r²SCAN relaxation and search for lower states of the perfect supercell, in the DFT code (120 atoms): 69 s on 8 vCPUs (AMD EPYC).", "r²SCAN relaxation and search for lower states, in the DFT code, 2 runs (120 atoms): 117 to 261 s each on 8 vCPUs (AMD EPYC 9755)."]}